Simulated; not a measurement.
{"formula": "CsBeVO4", "space_group": "Pnma", "property": "effective masses", "method": {"name": "r²SCAN without spin–orbit coupling or phonons, as the bare bands' conductivity masses, averaged over each edge's carriers at 300 K", "program": "The DFT code and BoltzTraP2 26.3.1", "known_error": "In our tests against HSE06 with spin–orbit coupling, r²SCAN's mean masses were 8% off for the electrons of 12 semiconductors and 13% off for the holes of nine, which were mostly too light."}, "notes": ["A carrier's mass is the harmonic mean over directions.", "The distance to the next band is the least at one k-point, among the states within 0.1 eV of the edge.", "Values are capped at 50 mₑ. A heavier mass is only rough, and the interpolation's noise can make it far too light.", "The remaining notes are on the crystal's structure and ground state.", "In a chromate or an alkali metal's vanadate, the gap in r²SCAN can be too wide, as four were by 15 to 23% in our tests."], "structure": {"cell": {"a": 8.648, "b": 5.426, "c": 9.451}, "sites": [["Cs", "4c", 0.0119, 0.25, 0.2065], ["Be", "4c", 0.3095, 0.25, 0.9116], ["V", "4c", 0.1926, 0.25, 0.5766], ["O", "4c", 0.2629, 0.25, 0.7451], ["O", "4c", 0.4981, 0.25, 0.921], ["O", "8d", 0.2406, 0.0058, 0.989]], "relaxed_in": "r²SCAN", "starting_structure": "a guess, made by putting other elements into another crystal's structure, and relaxing or resizing it with learned potentials"}, "values": {"electron_mass_mₑ": 3.0, "electron_masses_by_direction_mₑ": {"along c": 2.2, "along a": 3.6, "along b": 3.8}, "electron_density_of_states_mass_mₑ": 2.9, "effective_density_of_conduction_states_at_300_K_per_cm3": 1.2e+20, "conduction_bottom_at": "Γ", "distance_to_the_next_conduction_band_eV": 0.02, "hole_mass_mₑ": 1.9, "hole_masses_by_direction_mₑ": {"along b": 1.2, "along c": 1.4, "along a": "over 50"}, "hole_density_of_states_mass_mₑ": 4.7, "effective_density_of_valence_states_at_300_K_per_cm3": 2.6e+20, "valence_top_at": "Γ", "distance_to_the_next_valence_band_eV": 0.0}, "ground_state": {"method": "r²SCAN", "program": "dft", "energy_above_hull_meV_per_atom": 0, "magnetic_order": "none"}, "notes_on_the_results": {"notes": ["Holes, whose edge lies at Γ: 1.20 mₑ along b, 1.41 along c and 340 along a, with a harmonic mean of 1.95. Their density-of-states mass, with all bands and valleys, is 4.70 mₑ. At the edge's own wavevector, the next band lies 0.01 eV lower. Among the states within 0.1 eV of the edge, that vertical distance falls to zero.", "The remaining notes are on the crystal's structure and ground state.", "The crystal's relaxation began in space group Pna2_1 with 28 atoms in the primitive cell, and ended within 0.03 Å of the higher symmetry of space group Pnma."]}, "run_times": {"this_property": ["r²SCAN single point with band energies, 5 runs (28 atoms, 24 k-points): from 24 s (bands at 35 k-points) to 97 s (bands at 320 k-points) on 16 vCPUs, summing to 4.2 min.", "BoltzTraP2, band interpolation and Boltzmann transport (28 atoms, 12 bands, 365 irreducible k-points): 4 s on 4 vCPUs (AMD EPYC).", "Together these used 67 vCPU-minutes."]}}